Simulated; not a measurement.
{"formula": "CsS2AtO8", "space_group": "C2/m", "property": "Bader charges", "method": {"name": "r²SCAN, with Bader's analysis of the density", "program": "our DFT code", "known_error": "In our tests on over 100 crystals, our DFT code's and VASP's mean charges of an element differed by 0.01 e in the median, and by about 0.3 e at most, in perchlorates, where our DFT code's match a calculation with all the electrons."}, "notes": ["Sites are numbered by element in the order of the structure's list, and are given only where an element's atoms differ by 0.05 e or more.", "A Bader charge is not an oxidation state: in a salt it's usually smaller, and in an alloy it also counts how the atoms share the space.", "Our own script averages the atoms' charges, and gives any maximum of the density on a bond between two like atoms of a non-metal or metalloid to those atoms.", "The values leave out spin–orbit coupling.", "The remaining notes are on the crystal's structure and ground state.", "Nearly all the compounds of At from which the hull is built are copies of like elements' compounds, so a missing competing phase is likelier than usual.", "Spin–orbit coupling, left out unless a result names it, is strong in At. In our r²SCAN tests it raised four astatides' formation energies by 0.2 eV per At atom, lowered KAtF₄'s by as much, and narrowed the astatides' gaps by up to 0.9 eV.", "The gap in r²SCAN is typically 20 to 30% too narrow, by our tests."], "values": {"mean_charges_e": {"Cs": 0.93, "S": 4.01, "At": 1.87, "O": -1.35}, "charges_of_unlike_sites_e": {"O1": -1.41, "O2": -1.4, "O3": -1.31}, "mean_basin_volumes_Å3": {"Cs": 35.9, "S": 3.8, "At": 28.8, "O": 17.4}}, "structure": {"cell": {"a": 10.021, "b": 5.338, "c": 9.313, "beta": 113.29}, "sites": [["Cs", "2a", 0, 0, 0], ["S", "4i", 0.4048, 0, 0.2595], ["At", "2c", 0, 0, 0.5], ["O", "4i", 0.2903, 0, 0.3161], ["O", "4i", 0.3622, 0, 0.0919], ["O", "8j", 0.0066, 0.2749, 0.3251]], "relaxed_in": "r²SCAN", "starting_structure": "a guess, made by putting other elements into another crystal's structure, with its cell estimated from like compounds, by learned potentials and a fit to DFT's volumes"}, "ground_state": {"method": "r²SCAN", "program": "our DFT code", "energy_above_hull_meV_per_atom": 0, "magnetic_order": "none"}, "notes_on_the_results": {"notes": ["The basins leave out 8% of the cell, where the density is under 0.001 electrons per bohr³."]}, "run_times": {"this_property": ["Our DFT code, r²SCAN single point with Bader charges (12 atoms, 192 k-points): 53 s on 4 vCPUs (Intel Xeon)."]}}